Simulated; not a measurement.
{"series": "Adsorption of the C2 hydrocarbons on bare anatase TiO₂(101)", "what_changes": "the order of the C–C bond", "about": "These values are gathered from the members' own records, and the series may have further members that aren't given here. A pair of members is compared in the methods that have both. The methods disagree on it if two put it in opposite orders, each by more than any stated margin, and it's otherwise too close to tell if one is within that margin. Signs are counted likewise. A percentage is null where the mean size is within the margin. Agreement between methods doesn't show that they're right.", "quantities": [{"quantity": "adsorption energy, in eV", "methods_and_checks": ["Plane-wave PAW DFT, with one adsorbate in a periodic slab's cell. A learned potential proposed the poses, r²SCAN+rVV10 relaxed the best, and the other functionals took its lowest structure, which they relaxed again on metals and left as it was elsewhere, so another form may be lower in them. Each value is for the lowest structure found in which the adsorbate stays whole, counted from the clean slab and the free adsorbate, and is negative for binding. A member that reacted in every start, or in effect in its lowest structure, is missing. Reactions weren't searched for and no barrier was calculated, so a member with no remark on a lower product may be only metastable too. Members can also differ in their cell, as each one's coverage shows, and unlike surfaces in their slab's thickness and in how fully they're ended."], "members": [{"member": "C2H6", "note": "0.9 per nm²; H partly bonded to the surface's Ti at 2.51 Å", "r²SCAN+rVV10": -0.35, "rev-vdW-DF2": -0.26, "RPBE-D3": -0.35, "HSE06-D3": -0.38, "ωB97M-V": -0.36}, {"member": "C2H4", "note": "0.9 per nm²; C partly bonded to the surface's Ti at 2.87 Å", "r²SCAN+rVV10": -0.58, "rev-vdW-DF2": -0.46, "RPBE-D3": -0.52, "HSE06-D3": -0.63, "ωB97M-V": -0.59}, {"member": "C2H2", "note": "0.9 per nm²; C partly bonded to the surface's Ti at 2.80 Å", "r²SCAN+rVV10": -0.59, "rev-vdW-DF2": -0.48, "RPBE-D3": -0.47, "HSE06-D3": -0.62, "ωB97M-V": -0.6}], "agreement": {"margin": 0.05, "all methods": {"on_each_member's_sign": {"agree": 3, "disagree": 0}, "on_each_pair's_order": {"agree": 2, "disagree": 0, "too_close_to_tell": 1}}, "rev-vdW-DF2 against r²SCAN+rVV10": {"on_each_member's_sign": {"agree": 3, "disagree": 0}, "on_each_pair's_order": {"agree": 2, "disagree": 0, "too_close_to_tell": 1}, "mean_difference": 0.107, "mean_absolute_difference_as_percent_of_the_mean_size": 21.1, "mean_absolute_difference_in_changes_between_members_as_percent_of_their_mean_size": 12.5}, "RPBE-D3 against r²SCAN+rVV10": {"on_each_member's_sign": {"agree": 3, "disagree": 0}, "on_each_pair's_order": {"agree": 2, "disagree": 0, "too_close_to_tell": 1}, "mean_difference": 0.06, "mean_absolute_difference_as_percent_of_the_mean_size": 11.8, "mean_absolute_difference_in_changes_between_members_as_percent_of_their_mean_size": 50.0}, "HSE06-D3 against r²SCAN+rVV10": {"on_each_member's_sign": {"agree": 3, "disagree": 0}, "on_each_pair's_order": {"agree": 2, "disagree": 0, "too_close_to_tell": 1}, "mean_difference": -0.0367, "mean_absolute_difference_as_percent_of_the_mean_size": 7.2, "mean_absolute_difference_in_changes_between_members_as_percent_of_their_mean_size": 8.3}, "ωB97M-V against r²SCAN+rVV10": {"on_each_member's_sign": {"agree": 3, "disagree": 0}, "on_each_pair's_order": {"agree": 2, "disagree": 0, "too_close_to_tell": 1}, "mean_difference": -0.01, "mean_absolute_difference_as_percent_of_the_mean_size": 2.0, "mean_absolute_difference_in_changes_between_members_as_percent_of_their_mean_size": 0.0}}}]}